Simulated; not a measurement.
{"property": "how strain changes a point defect's energies", "host": "monoclinic HfO2", "formula": "HfO2", "defect": "an interstitial Ru", "symbol": "Ru_i", "method": "Plane-wave PAW DFT, in a supercell of 144 sites with one k-point away from Γ, Gaussian smearing of 0.01 eV and no symmetry, at 0 K and without vibrations, dispersion or spin–orbit coupling. Each charge starts from its own lowest site, structure and spin, which a search of many sites, rebonded shapes and random moves had found in r²SCAN and HSE06, without strain. HSE06 relaxed the atoms to 0.005 eV/Å without strain, and to 0.01 at each strain of the series. DD-r²SCAN and r²SCAN each moved the atoms again, without strain. Each method has its own lattice and elastic constants, and its cutoff's middle is 510 eV in HSE06, 570 eV in DD-r²SCAN and 570 eV in r²SCAN. DD-r²SCAN is a dielectric-dependent global hybrid on r²SCAN, whose 22.0% of exact exchange is the inverse of r²SCAN's optical permittivity. Each relaxed cell was searched for lower electronic states, with an open shell's net spin held. A strained one starts from the unstrained structure and magnetic order, so another form may come lower under strain. Dipoles come from the stress less the perfect supercell's, averaged over the defect's own symmetry. Charged formation energies have Kumagai and Oba's correction, with r²SCAN's static permittivity and its slope in the strain. Their dipoles take the band edge's own slope, in place of the program's estimated offset.", "known_error": "Against measurements, and as a share of their mean size, HSE06 missed the volumes of 12 dopants in Si, Ge, GaAs and diamond by 20% on average, the pressure shifts of 16 levels in Si, Ge, GaAs and InP by 19%, and the traceless dipoles of 6 defects in Si and diamond by 26%, with every clear sign right. Most of those levels' shifts are largely the band's own. No other host was checked, and so no oxide or nitride.", "definitions": "Strain and stress are positive in tension. The conventional cell's a lies along x and its b in the plane of x and y, and tensors are listed as xx, yy, zz, yz, xz and xy. The elastic dipole is minus the formation energy's slope in the strain, with the atoms' chemical potentials fixed. The relaxation volume is that energy's slope in the pressure, where 1 Å³ is 6.24 meV/GPa. It's the crystal's change of volume at a fixed number of sites. An atom's listed neighbours are only its nearest, and may leave out bonds that are over about a tenth longer. A charged defect's values depend on where its electrons go, and have the Fermi level tied to the valence band's top unless they name the conduction band. Where a strain splits either edge, dipoles and slopes take its mean, while the series takes the highest valence state and the lowest conduction one. Under biaxial strain the crystal is a film on the named plane with a free face, and under uniaxial stress a bar along the named direction with free sides, both by linear elasticity. The values hold only for the printed form and its copies under the host's symmetry. Any form on an unlike site or along an unlike bond wasn't strained, though it can lie close in energy and have slopes of the other sign.", "notes": ["At the charge +2: Another spin lay close in the search, so the spin is uncertain.", "By the search it can also take the charge -2, +3 and +4, at which it wasn't strained.", "All the methods share a supercell and k-point that needn't have the host's symmetry. Where an unpaired electron has nearly equal orbitals to choose from, that can pick one or turn the dipole."], "host_crystal": {"space_group": "P2_1/c", "a_b_c_Å": {"HSE06": [5.127, 5.174, 5.302], "DD-r²SCAN": [5.102, 5.164, 5.274], "r²SCAN": [5.113, 5.182, 5.295]}, "β_in_HSE06_degrees": 99.6, "volume_per_atom_Å3": {"HSE06": 11.56, "DD-r²SCAN": 11.42, "r²SCAN": 11.53}, "bulk_modulus_GPa": {"HSE06": 209, "DD-r²SCAN": 202, "r²SCAN": 195}, "elastic_constants_in_HSE06_GPa": {"C11": 358, "C12": 180, "C13": 107, "C15": 45, "C22": 421, "C23": 174, "C25": -9, "C33": 305, "C35": 2, "C44": 97, "C46": -11, "C55": 101, "C66": 141}, "band_gap_eV": {"HSE06": 5.72, "DD-r²SCAN": 6.59, "r²SCAN": 4.59}, "gap_under_pressure_meV_per_GPa": {"HSE06": 0.4, "DD-r²SCAN": 7.8, "r²SCAN": 5.4}, "dipole_to_add_per_unit_charge_for_the_conduction_band_in_HSE06_eV": [0.9, 1.7, -2.1, 0.0, -2.7, 0.0]}, "states": [{"charge": 2, "net_spin_μB": 2, "structure_in_HSE06": {"point_group_within_0.04_Å": "-1", "in_words": "One Ru lies between the sites, with 4 O at 2.00 Å and 2 Hf at 2.57 Å. The largest moments, in μB, are 1.58 on Ru.", "nearest_atoms_Å": ["Ru 0.00 0.00 0.00", "O -0.05 -0.89 1.79", "O 0.05 0.89 -1.79", "O -0.52 1.73 0.86", "O 0.52 -1.73 -0.86", "Hf -1.92 0.22 1.69", "Hf 1.92 -0.22 -1.69"]}, "Bader_charges_and_volumes_in_HSE06": "Ru +1.05 e and 12.8 Å³; the perfect host's Hf +2.77 e and 9.8 Å³; the perfect host's O -1.39 e and 12.5 Å³", "elastic_dipole_eV": {"HSE06": [9.2, 16.8, 12.1, 0.9, -5.1, -2.9], "DD-r²SCAN": [8.5, 17.6, 11.1, 0.5, -5.1, -3.2], "r²SCAN": [9.1, 16.8, 11.2, 0.6, -4.9, -2.7]}, "relaxation_volume_Å3": {"HSE06": 9.6, "DD-r²SCAN": 9.2, "r²SCAN": 9.7}, "relaxation_volume_with_the_Fermi_level_at_the_conduction_band_Å3": {"HSE06": 9.7, "DD-r²SCAN": 11.7, "r²SCAN": 11.4}, "slopes_of_the_formation_energy": {"meV_per_%_of_biaxial_strain": {"(0 0 1)": {"HSE06": -165, "DD-r²SCAN": -170, "r²SCAN": -167}}, "meV_per_%_of_strain_under_uniaxial_stress": {"[1 0 0]": {"HSE06": -36, "DD-r²SCAN": -32, "r²SCAN": -40}}}}, {"charge": 1, "net_spin_μB": 1, "structure_in_HSE06": {"point_group_within_0.04_Å": "-1", "in_words": "One Ru lies between the sites, with 4 O at 2.06 to 2.07 Å, 2 Hf at 2.53 Å and 2 Hf at 2.92 Å. The largest moments, in μB, are 0.82 on Ru.", "nearest_atoms_Å": ["Ru 0.00 0.00 0.00", "O 0.05 0.93 -1.85", "O -0.05 -0.93 1.85", "O 0.55 -1.77 -0.89", "O -0.55 1.77 0.89", "Hf 1.88 -0.21 -1.68", "Hf -1.88 0.21 1.68", "Hf 1.26 -2.41 1.06", "Hf -1.26 2.41 -1.06"]}, "Bader_charges_and_volumes_in_HSE06": "Ru +0.62 e and 13.9 Å³", "elastic_dipole_eV": {"HSE06": [10.5, 12.7, 9.7, 1.9, -5.8, -1.1], "DD-r²SCAN": [10.4, 13.2, 10.0, 1.7, -6.0, -1.3], "r²SCAN": [10.5, 12.7, 10.0, 1.8, -5.8, -1.1]}, "relaxation_volume_Å3": {"HSE06": 8.8, "DD-r²SCAN": 9.4, "r²SCAN": 9.6}, "relaxation_volume_with_the_Fermi_level_at_the_conduction_band_Å3": {"HSE06": 8.8, "DD-r²SCAN": 10.6, "r²SCAN": 10.5}, "slopes_of_the_formation_energy": {"meV_per_%_of_biaxial_strain": {"(0 0 1)": {"HSE06": -162, "DD-r²SCAN": -158, "r²SCAN": -155}}, "meV_per_%_of_strain_under_uniaxial_stress": {"[1 0 0]": {"HSE06": -71, "DD-r²SCAN": -74, "r²SCAN": -76}}}}, {"charge": 0, "net_spin_μB": 0, "structure_in_HSE06": {"point_group_within_0.1_Å": "1", "in_words": "One Ru lies between the sites, with 4 O at 2.08 to 2.10 Å, 2 Hf at 2.47 to 2.49 Å and 2 Hf at 2.85 to 2.92 Å.", "nearest_atoms_Å": ["Ru 0.00 0.00 0.00", "O 0.08 1.00 -1.83", "O -0.03 -0.88 1.90", "O 0.64 -1.77 -0.89", "O -0.52 1.82 0.90", "Hf 1.89 -0.09 -1.58", "Hf -1.83 0.25 1.67", "Hf 1.29 -2.30 1.08", "Hf -1.23 2.44 -1.02"]}, "Bader_charges_and_volumes_in_HSE06": "Ru +0.20 e and 15.1 Å³", "elastic_dipole_eV": {"HSE06": [19.9, 8.9, 6.4, 0.9, -5.0, 2.4], "DD-r²SCAN": [20.8, 9.5, 7.8, 0.6, -5.2, 2.7], "r²SCAN": [20.2, 9.2, 7.9, 0.7, -5.1, 2.3]}, "relaxation_volume_Å3": {"HSE06": 10.0, "DD-r²SCAN": 11.6, "r²SCAN": 11.8}, "slopes_of_the_formation_energy": {"meV_per_%_of_biaxial_strain": {"(0 0 1)": {"HSE06": -246, "DD-r²SCAN": -244, "r²SCAN": -236}}, "meV_per_%_of_strain_under_uniaxial_stress": {"[1 0 0]": {"HSE06": -180, "DD-r²SCAN": -190, "r²SCAN": -185}}}}], "levels": [{"transition": "(+2/+1)", "above_the_valence_band_eV": {"HSE06": 2.7, "DD-r²SCAN": 3.19, "r²SCAN": 1.99}, "growth_of_its_distance_from_the_valence_band_meV_per_GPa": {"HSE06": -5, "DD-r²SCAN": 1, "r²SCAN": 0}, "growth_of_its_distance_from_the_conduction_band_meV_per_GPa": {"HSE06": 5, "DD-r²SCAN": 7, "r²SCAN": 6}}, {"transition": "(+1/0)", "above_the_valence_band_eV": {"HSE06": 3.86, "DD-r²SCAN": 4.48, "r²SCAN": 3.07}, "growth_of_its_distance_from_the_valence_band_meV_per_GPa": {"HSE06": 8, "DD-r²SCAN": 14, "r²SCAN": 13}, "growth_of_its_distance_from_the_conduction_band_meV_per_GPa": {"HSE06": -7, "DD-r²SCAN": -6, "r²SCAN": -8}}], "agreement_of_the_methods": "Each of the defect's volumes and slopes has 3 methods. Of the 15 that aren't close to zero, they differ on the sign of 1 (the shift of (+2/+1) from the valence band), and their range is a median 15% of the largest size. They differ on the order of the charges' volumes.", "series_in_HSE06": {"hydrostatic_pressure": {"volume_change_%": [-1.5, 0.0, 1.5], "pressure_GPa": [3.05, 0.0, -3.16], "band_gap_eV": [5.732, 5.718, 5.723], "charge_+2": {"change_in_formation_energy_meV": [174, 0, -200], "the_same_at_the_conduction_band_meV": [202, 0, -190], "mean_distance_from_Ru_to_its_4_nearest_O_Å": [1.995, 1.997, 1.999]}, "charge_+1": {"change_in_formation_energy_meV": [170, 0, -174], "the_same_at_the_conduction_band_meV": [184, 0, -170], "mean_distance_from_Ru_to_its_4_nearest_O_Å": [2.062, 2.065, 2.068]}, "charge_0": {"change_in_formation_energy_meV": [206, 0, -189], "mean_distance_from_Ru_to_its_4_nearest_O_Å": [2.086, 2.09, 2.094]}, "(+2/+1)_above_the_valence_band_eV": [2.694, 2.698, 2.723], "(+1/0)_above_the_valence_band_eV": [3.9, 3.864, 3.85]}, "biaxial_strain_on_(0 0 1)": {"strain_%": [-2.0, -1.0, 0.0, 1.0, 2.0], "stress_GPa": [-8.91, -4.41, 0.0, 4.24, 8.28], "volume_change_per_unit_strain": 1.08, "band_gap_eV": [5.882, 5.782, 5.718, 5.67, 5.63], "rise_of_the_valence_top_beyond_its_mean_slope_meV": [-37, -8, 0, -7, -28], "charge_+2": {"change_in_formation_energy_meV": [306, 158, 0, -169, -347], "the_same_at_the_conduction_band_meV": [634, 286, 0, -265, -524], "mean_distance_from_Ru_to_its_4_nearest_O_Å": [2.0, 1.999, 1.997, 1.995, 1.993]}, "charge_+1": {"change_in_formation_energy_meV": [337, 164, 0, -160, -320], "the_same_at_the_conduction_band_meV": [501, 227, 0, -208, -408], "mean_distance_from_Ru_to_its_4_nearest_O_Å": [2.068, 2.067, 2.065, 2.063, 2.06]}, "charge_0": {"change_in_formation_energy_meV": [550, 258, 0, -235, -451], "mean_distance_from_Ru_to_its_4_nearest_O_Å": [2.09, 2.09, 2.09, 2.091, 2.092]}, "(+2/+1)_above_the_valence_band_eV": [2.729, 2.703, 2.698, 2.707, 2.725], "(+1/0)_above_the_valence_band_eV": [4.077, 3.959, 3.864, 3.789, 3.733]}, "uniaxial_stress_along_[1 0 0]": {"strain_%": [-1.0, 0.0, 1.0], "stress_GPa": [-2.48, 0.0, 2.59], "volume_change_per_unit_strain": 0.49, "band_gap_eV": [5.737, 5.718, 5.7], "charge_+2": {"change_in_formation_energy_meV": [33, 0, -39], "the_same_at_the_conduction_band_meV": [71, 0, -76], "mean_distance_from_Ru_to_its_4_nearest_O_Å": [2.0, 1.997, 1.994]}, "charge_+1": {"change_in_formation_energy_meV": [71, 0, -72], "the_same_at_the_conduction_band_meV": [90, 0, -90], "mean_distance_from_Ru_to_its_4_nearest_O_Å": [2.068, 2.065, 2.062]}, "charge_0": {"change_in_formation_energy_meV": [181, 0, -180], "mean_distance_from_Ru_to_its_4_nearest_O_Å": [2.093, 2.09, 2.087]}, "(+2/+1)_above_the_valence_band_eV": [2.735, 2.698, 2.665], "(+1/0)_above_the_valence_band_eV": [3.974, 3.864, 3.756]}}, "run_times": ["HSE06 relaxation and search for lower states of the perfect supercell, in the DFT code (144 atoms): 42 s on one H200.", "HSE06 relaxation and search for lower states, in the DFT code, 3 runs (145 atoms): 47 to 54 s each on one H200.", "HSE06 relaxations and searches for lower states under strain of the perfect supercell, in the DFT code, 2 runs (144 atoms): 76 to 92 s each on one H200.", "HSE06 relaxations and searches for lower states under strain of the perfect supercell, in the DFT code (144 atoms): 138 s on one H100.", "HSE06 relaxations and searches for lower states under strain, in the DFT code, 3 runs (145 atoms): 317 to 372 s each on one H200.", "DD-r²SCAN relaxation and search for lower states of the perfect supercell, in the DFT code (144 atoms): 56 s on one H200.", "DD-r²SCAN relaxation and search for lower states, in the DFT code, 3 runs (145 atoms): 67 to 75 s each on one H200.", "r²SCAN relaxation and search for lower states of the perfect supercell, in the DFT code (144 atoms): 178 s on 16 vCPUs (AMD EPYC).", "r²SCAN relaxation and search for lower states, in the DFT code, 3 runs (145 atoms): 278 to 411 s each on 16 vCPUs (AMD EPYC, Intel Xeon)."]}